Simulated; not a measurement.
{"title": "Ordered monolayers of R–NH₂ (R = octadecyl) on bare Pd(111)", "method": "Plane-wave PAW DFT in VASP 6.6.1, at 0 K with no vibrations. rev-vdW-DF2 relaxed the structures, and r²SCAN+rVV10, optB88-vdW and BEEF-vdW are single points on those. The three vdW-DFs use VASP's recommended PAW datasets at 500 eV, and r²SCAN+rVV10 harder ones at 600 eV. The single points have real-space projectors, a dipole correction and on a metal a finer mesh of k-points than the relaxations. Smearing is Gaussian, of 0.15 eV on a metal and otherwise 0.03, and energies are extrapolated to none. At each density, rigid molecules with extended chains were packed from random starts, the learned potential PET-MAD-S with D3 relaxed and varied the best of those, and DFT relaxed the lowest few. The free molecule is the lowest of up to four conformers, with its chain extended.", "known_errors": "This kind of calculation missed our marks against measured monolayers, each of which was compared at its measured density, or else at the one with the lowest energy per molecule. For 33 layers the change of work function was off by 0.5 to 0.6 eV (69 to 87%, by the functional), mostly too negative, which is about as poor as guessing one value. Only 8 of those were measured from a clean face, and there rev-vdW-DF2 was off by 0.4 eV (56%). The tilts of 22 were off by 23° (109%), mostly too large. The thicknesses of 13 were off by 18%, and the densities of 18 by 19%, both mostly too small. The energies are unchecked. A second, harder search of 55 random layers found a packing over 0.1 eV lower for 3 of them, by up to 0.3 eV (16%). It moved their changes of work function, which depend strongly on the packing, by about 0.14 eV (12%) on average, and by up to 1.6 eV. Finer k-points moved 16 layers' energies by at most 0.02 eV (0.3% on average). The layer is a perfect crystal with at most three molecules in its cell, on a flat face. So small a cell can space the heads unevenly, which overstates a layer's crowding. A real layer has disordered chains, domains and pinholes, and may rebuild the face, as thiolates do on Cu, Ag and Au by binding adatoms. The search started from the stated form of the head, with acidic protons free to move, so another form may be lower. No barrier to forming the layer, or to its falling apart, was calculated. The energies leave out the entropy that a gas loses on binding, and any solvent, so they don't by themselves say which density forms. ", "face": {"name": "bare Pd(111)", "made": "The slab was cut from the bulk crystal, with 4 atomic layers. The lowest 2 are held at the bulk's places. It keeps the lattice constants of r²SCAN+rVV10, and was relaxed again in each layer's own cell.", "caveat": "r²SCAN+rVV10 makes this slab magnetic, which is probably an artefact of the functional, and an adsorbate that quenches its moments pays for that. The values here are with no spin."}, "molecule": {"formula": "C₁₈H₃₉N", "smiles": "NCCCCCCCCCCCCCCCCCC", "R": "octadecyl"}, "equation": "R–NH₂ → RNH₂*", "notation": "* marks what is on the face, and a negative energy is downhill from the clean face and the gas. A tilt is from the face's normal, and the thickness runs from the clean face's highest atom to each molecule's highest, both other than H, and is averaged over the cell's molecules. The change of work function is that of the vacuum level over the face, against that under the slab.", "layers": [{"molecules_per_nm²": 5.09, "area_per_molecule_Å²": 19.7, "molecules_in_the_cell": 1, "k_points": "10×10", "energy_of_the_equation_per_molecule_eV": {"rev-vdW-DF2": -2.15, "r²SCAN+rVV10": -2.31, "optB88-vdW": -2.78, "BEEF-vdW": -1.26}, "energy_per_area_in_rev-vdW-DF2_eV_per_nm²": -10.9, "change_of_work_function_eV": {"rev-vdW-DF2": -3.26, "r²SCAN+rVV10": -3.26, "optB88-vdW": -3.27, "BEEF-vdW": -3.16}, "work_function_of_the_clean_slab_eV": {"rev-vdW-DF2": 5.6, "r²SCAN+rVV10": 5.34, "optB88-vdW": 5.6, "BEEF-vdW": 5.48}, "tilt_of_each_tail_degrees": [32], "thickness_Å": 21.8, "gauche_bonds_within_the_cell's_tails": 0, "each_molecule's_bonds_to_the_face_Å": ["N–Pd 2.20"], "packings_relaxed_with_the_potential": 64, "DFT's_other_packings_above_it_eV_per_molecule": [0.0, 0.01]}, {"molecules_per_nm²": 4.36, "area_per_molecule_Å²": 22.9, "molecules_in_the_cell": 2, "k_points": "4×9", "energy_of_the_equation_per_molecule_eV": {"rev-vdW-DF2": -2.36, "r²SCAN+rVV10": -2.5, "optB88-vdW": -2.98, "BEEF-vdW": -1.64}, "energy_per_area_in_rev-vdW-DF2_eV_per_nm²": -10.3, "change_of_work_function_eV": {"rev-vdW-DF2": -2.98, "r²SCAN+rVV10": -2.98, "optB88-vdW": -2.97, "BEEF-vdW": -2.87}, "work_function_of_the_clean_slab_eV": {"rev-vdW-DF2": 5.57, "r²SCAN+rVV10": 5.34, "optB88-vdW": 5.58, "BEEF-vdW": 5.47}, "tilt_of_each_tail_degrees": [40, 40], "thickness_Å": 19.6, "gauche_bonds_within_the_cell's_tails": 0, "each_molecule's_bonds_to_the_face_Å": ["N–Pd 2.18", "N–Pd 2.20"], "packings_relaxed_with_the_potential": 80, "DFT's_other_packings_above_it_eV_per_molecule": [0.03, 0.03]}, {"molecules_per_nm²": 3.81, "area_per_molecule_Å²": 26.2, "molecules_in_the_cell": 1, "k_points": "9×9", "energy_of_the_equation_per_molecule_eV": {"rev-vdW-DF2": -2.47, "r²SCAN+rVV10": -2.63, "optB88-vdW": -3.09, "BEEF-vdW": -1.75}, "energy_per_area_in_rev-vdW-DF2_eV_per_nm²": -9.4, "change_of_work_function_eV": {"rev-vdW-DF2": -2.75, "r²SCAN+rVV10": -2.75, "optB88-vdW": -2.74, "BEEF-vdW": -2.64}, "work_function_of_the_clean_slab_eV": {"rev-vdW-DF2": 5.63, "r²SCAN+rVV10": 5.35, "optB88-vdW": 5.59, "BEEF-vdW": 5.48}, "tilt_of_each_tail_degrees": [48], "thickness_Å": 17.4, "gauche_bonds_within_the_cell's_tails": 0, "each_molecule's_bonds_to_the_face_Å": ["N–Pd 2.17"], "packings_relaxed_with_the_potential": 80, "DFT's_other_packings_above_it_eV_per_molecule": [0.02, 0.03]}], "between_the_densities": {"molecules_per_nm²_with_the_lowest_energy_per_molecule": {"rev-vdW-DF2": 3.81, "r²SCAN+rVV10": 3.81, "optB88-vdW": 3.81, "BEEF-vdW": 3.81}, "one_density_is_within_0.05_eV_of_the_lowest_in_every_method": true, "energy_of_each_added_molecule_eV": {"from 3.81 to 4.36 per nm²": {"rev-vdW-DF2": -1.6, "r²SCAN+rVV10": -1.6, "optB88-vdW": -2.2, "BEEF-vdW": -0.9}, "from 4.36 to 5.09 per nm²": {"rev-vdW-DF2": -0.9, "r²SCAN+rVV10": -1.2, "optB88-vdW": -1.6, "BEEF-vdW": 1.0}}, "note": "An added molecule's energy is a small difference between two layers, which magnifies their errors several times."}, "structure_of_one_layer": {"molecules_per_nm²": 5.09, "cell_Å": [[-4.126, 2.382, 0.0], [-0.0, -4.765, 0.0], [0.0, 0.0, 54.0]], "atoms_Å": ["Pd -1.38 -0.79 1.00 held", "Pd 0.00 -1.59 3.25 held", "Pd -2.77 0.01 5.51", "Pd -1.40 -0.75 7.76", "Pd -2.75 -3.18 1.00 held", "Pd -1.38 -3.97 3.25 held", "Pd -4.14 -2.36 5.50", "Pd -2.76 1.63 7.76", "Pd 0.00 -3.18 1.00 held", "Pd -2.75 -1.59 3.25 held", "Pd -1.38 -2.37 5.51", "Pd -4.15 -0.75 7.84", "N 0.11 -3.31 10.02", "C 0.28 -2.10 10.83", "C 0.74 -2.36 12.27", "C 1.00 -1.07 13.05", "C 1.53 -1.31 14.46", "C 1.82 -0.03 15.23", "C 2.37 -0.28 16.64", "C 2.68 1.00 17.41", "C 3.26 0.75 18.80", "C 3.57 2.03 19.57", "C 4.14 1.79 20.96", "C 4.45 3.07 21.73", "C 5.02 2.83 23.12", "C 5.33 4.11 23.89", "C 5.90 3.87 25.28", "C 6.20 5.16 26.05", "C 6.75 4.93 27.45", "C 7.02 6.22 28.21", "C 7.54 5.99 29.63", "H 0.95 -3.90 10.04", "H -0.69 -3.88 10.31", "H -0.68 -1.55 10.81", "H 1.00 -1.45 10.29", "H -0.00 -2.98 12.80", "H 1.68 -2.96 12.24", "H 0.07 -0.48 13.10", "H 1.72 -0.45 12.49", "H 2.46 -1.91 14.40", "H 0.81 -1.93 15.03", "H 0.89 0.57 15.31", "H 2.53 0.59 14.66", "H 3.30 -0.88 16.56", "H 1.66 -0.89 17.21", "H 1.76 1.61 17.49", "H 3.39 1.62 16.82", "H 2.55 0.14 19.39", "H 4.18 0.15 18.71", "H 4.27 2.65 18.98", "H 2.64 2.64 19.66", "H 3.44 1.17 21.55", "H 5.07 1.19 20.88", "H 5.15 3.69 21.14", "H 3.52 3.67 21.81", "H 5.95 2.23 23.04", "H 4.32 2.22 23.71", "H 4.41 4.72 23.97", "H 6.04 4.73 23.30", "H 6.83 3.27 25.20", "H 5.20 3.25 25.86", "H 6.92 5.77 25.47", "H 5.27 5.76 26.11", "H 7.69 4.34 27.39", "H 6.04 4.31 28.03", "H 7.75 6.83 27.64", "H 6.09 6.82 28.25", "H 8.49 5.42 29.62", "H 6.82 5.42 30.23", "H 7.73 6.95 30.15"]}, "run_times": ["rev-vdW-DF2 relaxation of a molecule in VASP, with the learned potential PET-MAD-S choosing the steps, 2 runs (58 atoms): 467 to 495 s each on 32 vCPUs (AMD EPYC).", "single points of a molecule in VASP, in rev-vdW-DF2, optB88-vdW, BEEF-vdW (58 atoms): 461 s on 32 vCPUs (AMD EPYC).", "single points of a molecule in VASP, in r²SCAN+rVV10 (58 atoms): 605 s on 32 vCPUs (AMD EPYC).", "search over packings with the learned potential PET-MAD-S and D3, 2 runs (70 to 74 atoms): 220 to 409 s each on 16 vCPUs (AMD EPYC, Intel Xeon).", "rev-vdW-DF2 relaxation in VASP, with the learned potential PET-MAD-S choosing the steps, 9 runs (70 to 144 atoms): 1,252 to 9,707 s each on 32 vCPUs (AMD EPYC, Intel Xeon).", "rev-vdW-DF2 relaxation in VASP, with the learned potential PET-MAD-S choosing the steps, 7 runs (12 to 28 atoms): 726 to 2,336 s each on 16 vCPUs (AMD EPYC, Intel Xeon).", "single points in VASP, in rev-vdW-DF2, optB88-vdW, BEEF-vdW, 4 runs (70 to 144 atoms): 1,654 to 6,298 s each on 32 vCPUs (AMD EPYC).", "single points in VASP, in r²SCAN+rVV10, 6 runs (12 to 144 atoms): 3,921 to 15,179 s each on 32 vCPUs (AMD EPYC, Intel Xeon).", "single points in VASP, in rev-vdW-DF2, with spin, 3 runs (70 to 144 atoms): 1,044 to 3,505 s each on 32 vCPUs (AMD EPYC).", "single points in VASP, in rev-vdW-DF2, optB88-vdW, BEEF-vdW, 4 runs (12 to 28 atoms): 1,769 to 3,234 s each on 16 vCPUs (AMD EPYC, Intel Xeon).", "search over packings with the learned potential PET-MAD-S and D3 (144 atoms): 644 s on 32 vCPUs (Intel Xeon)."]}